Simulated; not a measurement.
{"formula": "RbAs4F13", "space_group": "I-4", "property": "Bader charges", "method": {"name": "r²SCAN, with Bader's analysis of the density", "program": "our DFT code", "known_error": "In our tests on over 100 crystals, our DFT code's and VASP's mean charges of an element differed by 0.01 e in the median, and by about 0.3 e at most, in perchlorates, where our DFT code's match a calculation with all the electrons."}, "notes": ["Sites are numbered by element in the order of the structure's list, and are given only where an element's atoms differ by 0.05 e or more.", "A Bader charge is not an oxidation state: in a salt it's usually smaller, and in an alloy it also counts how the atoms share the space.", "Our own script averages the atoms' charges, and gives any maximum of the density on a bond between two like atoms of a non-metal or metalloid to those atoms.", "The remaining notes are on the crystal's structure and ground state.", "The gap of a halide in r²SCAN is typically 25 to 35% too narrow, by our tests."], "values": {"mean_charges_e": {"Rb": 0.95, "As": 2.08, "F": -0.71}, "charges_of_unlike_sites_e": {"F1": -0.76, "F2": -0.72, "F3": -0.71, "F4": -0.7}, "mean_basin_volumes_Å3": {"Rb": 26.8, "As": 14.8, "F": 15.3}}, "structure": {"cell": {"a": 9.47, "c": 6.466}, "sites": [["Rb", "2a", 0, 0, 0], ["As", "8g", 0.0107, 0.3026, 0.4885], ["F", "2c", 0, 0.5, 0.25], ["F", "8g", 0.0746, 0.1617, 0.6468], ["F", "8g", 0.0885, 0.6473, 0.9202], ["F", "8g", 0.1072, 0.2358, 0.2804]], "relaxed_in": "r²SCAN", "starting_structure": "a guess, made by putting other elements into another crystal's structure, and relaxing or resizing it with learned potentials"}, "ground_state": {"method": "r²SCAN", "program": "our DFT code", "energy_above_hull_meV_per_atom": 0, "magnetic_order": "none"}, "run_times": {"this_property": ["Our DFT code, r²SCAN single point with Bader charges (18 atoms, 160 k-points): 43 s on 4 vCPUs (Intel Xeon)."]}}